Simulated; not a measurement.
{"reaction": "Rh(acac)(cod) + SiH2Cl2 → Rh(cod)Cl + SiH2ClOC(CH3)(CHC(CH3)(O))", "what": "Exchange of ligands in the gas: acac on Rh changes places with Cl on the Si of SiH2Cl2.", "abbreviations": {"acac": "acetylacetonate, C5H7O2", "cod": "1,5-cyclooctadiene, C8H12"}, "about": "One reaction of two uncharged molecules in the gas. The first is a precursor for atomic layer or chemical vapour deposition, a fragment of one or the product of its earlier exchanges, and the other a co-reactant, etchant, by-product or radical that it may meet. Such reactions run where doses overlap, and are only analogues of those on a surface. The reaction was listed by rule, so the same pair may react faster in another way, and its molecules may never have been made. Each is taken as a monomer, though some, such as BH3 and many of Al's, dimerise. Formulas show which atoms are joined, and no multiple bonds.", "method": {"program": "PySCF 2.15.1, in Gaussian basis sets with density fitting. Elements beyond Kr have scalar-relativistic core potentials, and lighter ones no relativity.", "search": "The learned potential OrbMol-v2 searched each molecule's shapes, conformers and spins. It sought the path from random guesses with the bonds half made, and by drawing the free molecules together, and followed each saddle down on both sides. Isomers of one complex are taken to interconvert freely.", "structures": "The lowest few forms of each molecule and the lowest path's saddles were relaxed in ωB97X-D3(BJ), in def2-TZVP with def2-SVP on C and H. So were that path's intermediates, and the reactants' complex and the deepest one where the potential binds them by over 34 kJ/mol, in one whole spin. That functional also gave the harmonic vibrations (by finite differences), the dipoles, the Mayer bond orders and the Hirshfeld charges, whose free atoms are spherical, spin-restricted Hartree–Fock ones.", "energies": "Single points on those structures in def2-TZVPD, with no counterpoise correction. ωB97M-V is the main method, and each molecule has the spin that is lowest in it. Open shells are unrestricted, and so is a singlet saddle, pair's complex or molecule with a partly filled d shell, where ωB97X-D3(BJ) finds that lower. Those states were tested for stability only in that functional, from which the others start. The d⁰ molecules of Cr, Ru and Os were tested too, unless a doubt says otherwise, but are taken as open shells only where all four functionals prefer that by 8 kJ/mol or more, since exact exchange favours it. Other singlet molecules are restricted and untested. r²SCAN has no exact exchange, and usually puts barriers too low. Spin–orbit coupling is left out, but for the levels of free O, OH and halogen atoms, which are from separate first-order PBE0 runs in our DFT code.", "thermal_terms": "Ideal gases at 1 bar, of rigid rotors with unscaled harmonic vibrations, each in one conformer. The entropy of modes under about 100 cm⁻¹ is damped by Grimme's formula. All the methods share these terms.", "rates": "Transition-state theory from the free reactants over each saddle, with Eckart's tunnelling. That is in series with their meeting, as hard spheres 5 Å across, and with the products' parting, by detailed balance with such a meeting (or for a single product, with its falling apart at kT/h). They're forward rates, in the limit of high pressure, with any complex in a steady state. An error of 10 kJ/mol changes one eightfold at 300 °C. The shared entropies' error can be tenfold too, and isn't in the spread."}, "known_errors": ["Against measurements on small molecules, ωB97M-V missed three of our five marks. Its reaction enthalpies are off by 7 kJ/mol on average (8%) in 27 cases with no transition metal, which passed, and by 20 (24%) in 14 with one, which missed. Its 16 rates of abstraction are off threefold on average, which passed. Its 12 other rates are off twentyfold, and their changes between like cases by 106%, which missed. The worst are its only two of transition metals: Ti(NMe2)4 with NH3 is ten million times too slow, for no known reason, and Fe(CO)4 with H2, which changes spin, 20,000 times too fast. Its 20 activation energies are off by 7 kJ/mol (42%), which missed. In that order CCSD(T), which lacks that Ti case, is off by 6%, 16%, elevenfold, eightfold and 21%. Four more cases have no calculated rate. Nearly all the rates are of silanes and germanes, and none is of Mo, W, Ru, Rh or Ir, nor of an exchange between centres, a silylation, an addition to an oxo or a transfer of O.", "In 47 random cases with a rate, most of them small, a separate search from other random starts gave one over ten times higher in 1 (2%), by 300,000 times, and over ten times lower in 2.", "DFT refines only the potential's lowest saddle for a stage, unless that fails. "], "molecules": {"Rh(acac)(cod)": {"spin": "singlet", "reacting_bonds": ["Rh–O 2.05 Å, order 0.35; summed over that group's 2 donor atoms, 0.70"], "charges_e": ["Rh +0.34"], "dipole_D": 0.47, "symmetry_number": 2}, "SiH2Cl2": {"spin": "singlet", "reacting_bonds": ["Si–Cl 2.04 Å, order 1.18"], "charges_e": ["Si +0.35"], "dipole_D": 1.23, "symmetry_number": 2}, "Rh(cod)Cl": {"spin": "singlet", "reacting_bonds": ["Rh–Cl 2.27 Å, order 0.83"], "charges_e": ["Rh +0.36"], "dipole_D": 5.62, "symmetry_number": 1}, "SiH2ClOC(CH3)(CHC(CH3)(O))": {"spin": "singlet", "reacting_bonds": ["Si–O 1.72 Å, order 0.87; summed over that group's 2 donor atoms, 1.38"], "charges_e": ["Si +0.35"], "dipole_D": 7.0, "symmetry_number": 1}}, "reaction_enthalpy_at_298_K_kJ_mol": {"ωB97M-V": 65.5, "PW6B95-D3(BJ)": 56.8, "PBE0-D3(BJ)": 60.8, "r²SCAN-D4": 70.6, "range": "13.8 kJ/mol, 22% of their mean size", "signs": "agree"}, "of_which_zero_point_kJ_mol": 0.7, "reaction_entropy_at_298_K_J_mol_K": 30.7, "ωB97M-V_reaction_free_energy_at_1_bar_kJ_mol": {"100 °C": 53.9, "200 °C": 50.7, "300 °C": 47.5, "400 °C": 44.2}, "paths": [{"whole_spin": "singlet", "tries": 224, "path": "The lowest found. A lower one may exist.", "stages": [{"saddle_between": "the reactants' complex and the products' complex, by descents on the potential, whose saddle is like this one", "imaginary_mode_cm-1": "120i", "enthalpy_over_the_free_reactants_at_298_K_kJ_mol": {"ωB97M-V": 47.4, "PW6B95-D3(BJ)": 48.4, "PBE0-D3(BJ)": 50.5, "r²SCAN-D4": 53.3, "range": "5.9 kJ/mol, 12% of their mean size", "signs": "agree"}, "of_which_zero_point_kJ_mol": 3.3, "entropy_at_298_K_J_mol_K": -184.9, "parting": ["Rh–O 2.13 Å, order 0.26; summed over that group's 2 donor atoms, 0.31", "Si–Cl 2.29 Å, order 0.73"], "forming": ["Rh–Cl 2.45 Å, order 0.49", "Si–O 1.79 Å, order 0.70"], "charge_on_the_first_reactants_atoms_e": 0.26, "structure_Å": "Rh 0.00 0.00 0.00; C 1.32 0.54 -4.20; H 2.37 0.31 -4.44; H 1.18 1.63 -4.08; H 0.70 0.18 -5.03; C 0.91 -0.17 -2.93; O 0.37 0.50 -2.03; C 1.18 -1.59 -2.85; H 1.94 -1.99 -3.53; C 0.51 -2.47 -2.05; C 0.84 -3.93 -1.99; H -0.04 -4.51 -2.30; H 1.70 -4.19 -2.62; H 1.06 -4.19 -0.94; O -0.49 -2.07 -1.27; C 2.04 0.03 0.41; H 2.56 -0.24 -0.52; C 1.50 1.34 0.49; H 1.64 1.97 -0.40; C 1.22 2.10 1.77; H 2.16 2.47 2.21; H 0.63 2.99 1.50; C 0.43 1.24 2.77; H 1.11 0.70 3.45; H -0.18 1.89 3.41; C -0.47 0.26 2.04; H -1.54 0.48 2.08; C -0.11 -1.08 1.77; H -0.93 -1.79 1.63; C 1.23 -1.70 2.07; H 1.28 -2.65 1.52; H 1.31 -1.97 3.14; C 2.41 -0.81 1.63; H 3.28 -1.44 1.39; H 2.73 -0.15 2.45; Cl -2.37 -0.31 -0.51; Si -2.23 -2.36 -1.54; H -2.62 -3.16 -0.37; H -1.88 -3.25 -2.69; Cl -4.05 -1.83 -2.51"}], "lowest_complexes_found": [{"what": "the products' complex", "enthalpy_over_the_free_reactants_at_298_K_kJ_mol": {"ωB97M-V": -46.1, "PW6B95-D3(BJ)": -50.3, "PBE0-D3(BJ)": -43.0, "r²SCAN-D4": -36.5, "range": "13.8 kJ/mol, 31% of their mean size", "signs": "agree"}, "entropy_at_298_K_J_mol_K": -175.8, "parting": ["Rh–O 3.32 Å, order 0.00", "Si–Cl 3.33 Å, order 0.07"], "forming": ["Rh–Cl 2.36 Å, order 0.68", "Si–O 1.72 Å, order 0.87; summed over that group's 2 donor atoms, 1.54"], "other_bonds_between_the_two": ["Rh–Cl 2.45 Å, order 0.44"], "charge_on_the_first_reactants_atoms_e": 0.3}]}], "rates": {"°C": [100, 200, 300, 400], "log10_rate_constant_cm3_per_molecule_and_s": {"ωB97M-V": [-22.8, -21.3, -20.3, -19.5], "PW6B95-D3(BJ)": [-22.9, -21.4, -20.4, -19.6], "PBE0-D3(BJ)": [-23.2, -21.6, -20.6, -19.8], "r²SCAN-D4": [-23.6, -21.9, -20.8, -20.0], "range": [0.8, 0.6, 0.5, 0.5]}, "ωB97M-V_log10_chance_per_collision": [-13.2, -11.7, -10.8, -10.1], "ωB97M-V_limited_at_300_°C_by": "a saddle", "ωB97M-V_tunnelling_factor_at_the_highest_saddle": [1.0, 1.0, 1.0, 1.0]}, "run_times": ["search over shapes, conformers and spins, with the learned potential OrbMol-v2 (35 atoms): 163 s on 16 vCPUs (AMD EPYC).", "ωB97X-D3(BJ) relaxations and vibrations, and single points in four functionals, in PySCF (35 atoms): 6,096 s on 16 vCPUs (AMD EPYC).", "search over shapes, conformers and spins, with the learned potential OrbMol-v2, 3 runs (5 to 22 atoms): 13 to 80 s each on 4 vCPUs (AMD EPYC, Intel Xeon).", "ωB97X-D3(BJ) relaxations and vibrations, and single points in four functionals, in PySCF (5 atoms): 66 s on 4 vCPUs (AMD EPYC).", "ωB97X-D3(BJ) relaxations and vibrations, and single points in four functionals, in PySCF, 2 runs (18 to 22 atoms): 779 to 3,801 s each on 8 vCPUs (AMD EPYC).", "search for a reaction's path, with the learned potential OrbMol-v2, 2 runs (40 atoms): 3,676 to 3,889 s each on 16 vCPUs (AMD EPYC).", "ωB97X-D3(BJ) saddle search and vibrations, and single points in four functionals, in PySCF (40 atoms): 8,380 s on 32 vCPUs (AMD EPYC).", "ωB97X-D3(BJ) relaxation of a complex, its vibrations, and single points in four functionals, in PySCF (40 atoms): 13,016 s on 32 vCPUs (AMD EPYC)."]}